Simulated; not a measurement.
{"material": "P6₃/mmc C(0001) on I-42d CuGaTe₂(110)", "family": "metals on semiconductors and insulators", "design": {"substrate": "CuGaTe2", "film": "C P6_3/mmc", "fit": 1}, "method": "One abrupt interface between two stoichiometric slabs in vacuum, at 0 K, with the film strained to the substrate. Indices are on the axes of each space group's standard setting. Each crystal was relaxed beforehand in r²SCAN+rVV10 in VASP. The learned potential PET-MAD ranked its faces and endings, and with D3 chose the arrangement, and but for magnetic metals and some other magnets set the film's thinning and inner displacements and each slab's far face, which DFT holds as they are. r²SCAN+rVV10 in our DFT code (PAW, 480 eV, dipole correction) relaxed up to 6 Å on each side of the interface, and the same atoms of each slab alone, for up to three pairs of endings. The values are those of the pair with the highest work of separation less the cost of its two cuts, which is the potential's less what the bare slabs gain in DFT. Band edges are those of the unstrained bulk crystals in HSE06, plus any spin–orbit shift from r²SCAN in VASP, lined up by the atoms' potentials in each slab's middle, and followed to the interface along any field there.", "check_against_measurements": {"summary": "The barriers were compared with published measurements on 249 pairs, whatever face was measured and with a pair's two barriers related by its measured gap, and were 0.45 eV off for electrons and 0.53 for holes (root mean square), with the largest misses on wide gaps. Their differences between two substrates under one metal beat predicting none, though for electrons only narrowly without the gaps of over 5 eV, but those between two metals on one substrate didn't: they were 0.44 eV off against 0.38, though 70% of those measured at 0.2 eV or more had the right sign. The works were compared with those of 62 pairs, mostly from liquid drops on ceramics or glass and then raised by 28% (the median by which the solid metals' calculated surface energies exceed their liquids' measured surface tensions), and were 0.76 J/m² too high on average, most of all on nitrides, SiC and diamond, and their differences were worse than predicting none (1.04 against 0.54 J/m²). The dipole is unchecked. Where two metals' barriers were calculated to differ by 0.65 eV or more, the measured difference was typically a third of that, so a ranking of metals is the calculation's, and may not hold in real contacts. The 25 electron barriers that were calculated at 0.6 eV or less, with 1.5 eV or more for holes, were 0.5 eV too low on average. About a fifth of the library was added after this comparison: most of its magnets, ordered alloys and semimetals, every crystal of over 24 atoms, and those with Pr, Nd or a noble gas. Eleven electron barriers with those metals, seven of them Cr's, were then 0.77 eV off, or 0.43 without Cr on BN, which was 2.2 eV too low. Three more were stopped unfinished.", "properties": {"electron barrier": {"bar": "missed, with an error in a change of substrate of 0.63 eV, against a bar of 0.40 and 1.31 for predicting no change", "least_change_taken_as_resolved": "0.65 eV"}, "hole barrier": {"bar": "missed, with an error in a change of substrate of 0.80 eV, against a bar of 0.40 and 1.71 for predicting no change", "least_change_taken_as_resolved": "0.8 eV"}}, "failed": {"a barrier's change between two metals on one substrate": "an error of 0.44 eV, against a bar of 0.40 and 0.38 for predicting no change", "work of separation": "an error in a change of 1.04 J/m², against a bar of 0.45 and 0.54 for predicting no change"}}, "known_limit": "Against measurements of liquid metals on crystals with a gap, this method's works of separation did worse than predicting no change. They are those of ideal, clean faces, and can be many times the measured ones, above all on diamond, SiC and nitrides. Our DFT code often warns that a k-mesh, which is shifted off Γ, lacks the crystal's symmetry. For 107 bulk crystals with that warning, the HSE06 gaps were within 0.1 eV of VASP's. Its effect on the slabs is untested.", "warnings": ["Nothing tests whether the two crystals would react, or whether this interface could be grown. Other faces, endings or oxygen contents can give very different values."], "caution": "Some of these results are doubtful; see the notes after them.", "substrate": {"formula": "CuGaTe2", "space_group": "I-42d", "lattice_lengths_A": [6.003, 6.003, 11.971], "face": "(110)", "cells_in_the_ending": 1, "outer_planes_before_relaxing": "CuGaTe₂, CuGaTe₂ at 2.2 Å", "hse06_gap_eV": 1.2, "r2scan_rvv10_gap_without_spin_orbit_coupling_eV": 0.78, "spin_orbit_coupling_included": true, "bare_ionisation_energy_eV": 4.98, "bare_electron_affinity_eV": 3.78}, "film": {"formula": "C", "space_group": "P6_3/mmc", "lattice_lengths_A": [2.456, 2.456, 6.64], "face": "(0001)", "cells_in_the_ending": 1, "outer_planes_before_relaxing": "C₂, C₂ at 3.3 Å", "note": "The lattice lengths are the unstrained crystal's, and the bare levels the strained film's.", "bare_work_function_eV": 4.17}, "fit": "20 cells of C(0001) on 2 of CuGaTe₂(110), with [10-10] along [1-10], in 101.6 Å² and 248 atoms; the film is strained by −0.2% and −2.5% in the plane and +0.1% along its normal", "values": {"electron_barrier_eV": 0.59, "hole_barrier_eV": 0.6, "work_of_separation_J_per_m2": 0.23, "shortest_distance_across_A": 3.6, "interface_dipole_eV": -0.2}, "standard_errors": {"electron_barrier_eV": 0.22, "hole_barrier_eV": 0.22, "interface_dipole_eV": 0.22}, "definitions": {"electron_barrier_eV": "The substrate's conduction edge less the Fermi level.", "hole_barrier_eV": "The Fermi level less the substrate's valence edge.", "work_of_separation_J_per_m2": "The energy to part the interface into two relaxed slabs, with the film still strained.", "shortest_distance_across_A": "The shortest distance between an atom of the substrate and one of the film.", "interface_dipole_eV": "How far joining raises the film's levels against the substrate's, from where a common vacuum level puts them.", "standard_errors": "Rough allowances for tied endings, a field in a slab, charge in r²SCAN's bands or a semimetal's gap on the k-mesh. They aren't statistical, and leave out the method's own error."}, "search": ["the learned potential PET-MAD, with D3's dispersion, relaxed 32 placings, and has a work of separation of 0.17 J/m² for this one", "CuGaTe₂ ends, before relaxing and in one cell of its face, in CuGaTe₂, CuGaTe₂ at 2.2 Å", "C ends, before relaxing and in one cell of its face, in C₂, C₂ at 3.3 Å"], "other_endings": [], "bonding": "shortest distance across 3.60 Å (C–Te, the film's atom first); contacts within 1.17 times their covalent radii and 0.7 Å of both atoms' shortest: none", "structure": {"cell_A": [[4.911, 6.925, 0.0], [-9.765, 6.925, 0.0], [0.0, 0.0, 50.4]], "symbols": "Te Cu Ga Te Te Cu Ga Te Te Cu Ga Te Te Cu Ga Te Te Cu Ga Te Te Cu Ga Te Te Cu Ga Te Te Cu Ga Te Te Cu Ga Te Te Cu Ga Te Te Cu Ga Te Te Cu Ga Te Te Cu Ga Te Te Cu Ga Te Te Cu Ga Te Te Cu Ga Te Te Cu Ga Te Te Cu Ga Te Te Cu Ga Te Te Cu Ga Te Te Cu Ga Te Te Cu Ga Te C C C C C C C C C C C C C C C C C C C C C C C C C C C C C C C C C C C C C C C C C C C C C C C C C C C C C C C C C C C C C C C C C C C C C C C C C C C C C C C C C C C C C C C C C C C C C C C C C C C C C C C C C C C C C C C C C C C C C C C C C C C C C C C C C C C C C C C C C C C C C C C C C C C C C C C C C C C C C C C C", "substrate_atoms": 88, "positions_from_the_learned_potential_A": [[-0.09, 2.7, 7.55], [2.1, 3.82, 8.24], [4.43, 7.13, 8.21], [2.34, 6.11, 7.27], [-6.1, 9.44, 9.71], [1.43, 6.84, 9.56], [-3.67, 10.45, 9.75], [-1.1, 6.15, 9.81], [2.49, 6.08, 11.8], [-0.0, 0.01, 11.86], [-7.31, 10.37, 11.86], [-0.03, 2.58, 11.91], [-1.23, 6.02, 13.94], [-1.21, 3.46, 13.98], [-6.1, 6.92, 13.98], [-6.06, 9.56, 14.03], [0.04, 2.64, 16.06], [2.46, 3.46, 16.11], [0.0, 0.0, 16.11], [2.43, 6.02, 16.16], [-6.12, 9.48, 18.18], [-6.1, 6.92, 18.23], [-1.21, 3.46, 18.23], [-1.18, 6.1, 18.28], [2.49, 6.1, 20.3], [0.0, 0.0, 20.35], [2.46, 3.46, 20.35], [-0.02, 2.56, 20.4], [-1.23, 6.02, 22.42], [-1.21, 3.46, 22.47], [-6.1, 6.92, 22.47], [-6.06, 9.56, 22.52], [0.0, 2.63, 24.56], [2.43, 3.45, 24.6], [-9.75, 6.92, 24.61], [2.44, 6.02, 24.66], [-6.14, 9.36, 26.64], [1.35, 6.73, 26.88], [-1.29, 3.44, 26.73], [-1.17, 6.08, 26.76], [2.36, 6.13, 29.15], [4.46, 7.14, 28.26], [2.07, 3.83, 28.18], [-0.12, 2.64, 28.93], [-2.51, 9.63, 7.55], [-5.24, 3.82, 8.24], [-2.91, 7.13, 8.21], [-5.0, 6.11, 7.27], [1.24, 9.44, 9.71], [-5.91, 6.84, 9.56], [-1.24, 3.53, 9.75], [-8.44, 6.15, 9.81], [-4.85, 6.08, 11.8], [-2.43, 6.94, 11.86], [0.03, 10.37, 11.86], [-2.46, 9.5, 11.91], [-3.66, 12.94, 13.94], [-3.64, 10.39, 13.98], [1.24, 6.92, 13.98], [-3.63, 2.64, 14.03], [-2.39, 9.56, 16.06], [0.03, 10.39, 16.11], [-2.43, 6.92, 16.11], [-4.9, 6.02, 16.16], [1.22, 9.48, 18.18], [1.24, 6.92, 18.23], [-3.64, 10.39, 18.23], [-8.52, 6.1, 18.28], [-4.85, 6.1, 20.3], [-2.43, 6.92, 20.35], [0.03, 10.39, 20.35], [-2.45, 9.48, 20.4], [-3.66, 12.94, 22.42], [-3.64, 10.39, 22.47], [1.24, 6.92, 22.47], [-3.63, 2.64, 22.52], [-2.43, 9.56, 24.56], [0.0, 10.37, 24.6], [-2.42, 6.92, 24.6], [-4.9, 6.02, 24.65], [1.19, 9.36, 26.63], [-5.98, 6.74, 26.89], [-3.72, 10.37, 26.74], [-8.49, 6.08, 26.76], [-4.97, 6.12, 29.15], [-2.88, 7.13, 28.26], [-5.25, 3.81, 28.21], [-2.55, 9.56, 28.94], [-0.99, 1.03, 43.13], [2.53, 8.06, 43.13], [-0.97, 1.02, 39.6], [-1.54, 2.29, 39.6], [-0.95, 1.04, 36.03], [2.58, 8.07, 36.16], [-0.76, 1.11, 32.52], [-1.32, 2.38, 32.67], [1.72, 6.91, 43.13], [0.33, 7.02, 43.13], [1.74, 6.9, 39.6], [1.17, 8.18, 39.6], [1.76, 6.92, 36.16], [0.38, 7.03, 36.24], [1.95, 7.0, 32.69], [1.38, 8.27, 32.81], [1.46, 4.49, 43.13], [0.08, 4.6, 43.13], [1.48, 4.48, 39.6], [0.92, 5.75, 39.6], [1.51, 4.5, 36.03], [0.13, 4.6, 36.16], [1.68, 4.59, 32.55], [1.12, 5.86, 32.69], [-0.74, 3.45, 43.13], [-2.13, 3.56, 43.13], [-0.72, 3.44, 39.6], [-1.28, 4.71, 39.6], [-0.69, 3.45, 36.15], [-2.08, 3.57, 36.25], [-0.51, 3.54, 32.68], [-1.08, 4.81, 32.8], [-2.94, 2.41, 43.13], [0.58, 9.45, 43.13], [-2.92, 2.4, 39.6], [-3.49, 3.67, 39.6], [-2.89, 2.42, 36.25], [0.63, 9.46, 36.27], [-2.71, 2.49, 32.81], [-3.28, 3.77, 32.86], [-0.24, 8.3, 43.13], [-1.63, 8.41, 43.13], [-0.22, 8.29, 39.6], [-0.78, 9.56, 39.6], [-0.19, 8.31, 36.27], [-1.58, 8.42, 36.22], [-0.01, 8.38, 32.85], [-0.59, 9.66, 32.8], [-0.49, 5.87, 43.13], [-1.88, 5.98, 43.13], [-0.47, 5.86, 39.6], [-1.03, 7.14, 39.6], [-0.44, 5.88, 36.25], [-1.83, 6.0, 36.27], [-0.27, 5.96, 32.8], [-0.83, 7.24, 32.85], [-2.69, 4.83, 43.13], [-4.08, 4.95, 43.13], [-2.67, 4.82, 39.6], [-3.24, 6.1, 39.6], [-2.64, 4.85, 36.27], [-4.03, 4.95, 36.22], [-2.47, 4.92, 32.85], [-3.04, 6.2, 32.81], [-4.9, 3.8, 43.13], [-1.37, 10.83, 43.13], [-4.88, 3.79, 39.6], [-5.44, 5.06, 39.6], [-4.85, 3.8, 36.22], [-1.33, 10.84, 36.11], [-4.67, 3.88, 32.81], [-5.24, 5.15, 32.68], [-2.19, 9.68, 43.13], [-3.58, 9.79, 43.13], [-2.17, 9.67, 39.6], [-2.73, 10.95, 39.6], [-2.15, 9.69, 36.11], [-3.53, 9.8, 35.98], [-1.97, 9.77, 32.66], [-2.53, 11.04, 32.51], [-2.44, 7.26, 43.13], [-3.83, 7.37, 43.13], [-2.42, 7.25, 39.6], [-2.99, 8.52, 39.6], [-2.39, 7.27, 36.22], [-3.78, 7.38, 36.11], [-2.22, 7.35, 32.8], [-2.79, 8.62, 32.65], [-4.65, 6.22, 43.13], [-6.03, 6.33, 43.13], [-4.63, 6.21, 39.6], [-5.19, 7.48, 39.6], [-4.6, 6.23, 36.11], [-5.98, 6.33, 35.99], [-4.42, 6.31, 32.69], [-4.99, 7.58, 32.51], [-6.85, 5.18, 43.13], [-3.33, 12.22, 43.13], [-6.83, 5.17, 39.6], [-7.39, 6.44, 39.6], [-6.8, 5.18, 35.98], [-3.28, 12.22, 35.89], [-6.62, 5.26, 32.51], [-7.18, 6.54, 32.38], [-4.14, 11.07, 43.13], [-5.53, 11.18, 43.13], [-4.12, 11.06, 39.6], [-4.69, 12.33, 39.6], [-4.09, 11.07, 35.89], [-5.48, 11.19, 35.86], [-3.91, 11.15, 32.36], [-4.49, 12.42, 32.33], [-4.39, 8.64, 43.13], [-5.78, 8.75, 43.13], [-4.37, 8.63, 39.6], [-4.94, 9.91, 39.6], [-4.35, 8.65, 35.98], [-5.73, 8.76, 35.89], [-4.17, 8.73, 32.49], [-4.73, 10.0, 32.36], [-6.6, 7.6, 43.13], [-7.99, 7.72, 43.13], [-6.58, 7.59, 39.6], [-7.14, 8.87, 39.6], [-6.55, 7.61, 35.89], [-7.94, 7.72, 35.85], [-6.37, 7.69, 32.38], [-6.94, 8.97, 32.32], [-8.8, 6.57, 43.13], [4.48, 6.68, 43.13], [-8.78, 6.56, 39.6], [0.42, 0.9, 39.6], [-8.75, 6.57, 35.86], [4.53, 6.69, 35.92], [-8.58, 6.65, 32.32], [0.62, 1.0, 32.38], [3.67, 5.53, 43.13], [2.28, 5.64, 43.13], [3.69, 5.52, 39.6], [3.12, 6.79, 39.6], [3.72, 5.54, 35.91], [2.33, 5.65, 36.03], [3.89, 5.61, 32.4], [3.33, 6.89, 32.54], [-6.35, 10.03, 43.13], [2.03, 3.21, 43.13], [-6.33, 10.02, 39.6], [2.87, 4.37, 39.6], [-6.3, 10.03, 35.86], [2.08, 3.23, 35.92], [-6.12, 10.12, 32.33], [3.07, 4.47, 32.41], [1.21, 2.06, 43.13], [-0.18, 2.18, 43.13], [1.23, 2.05, 39.6], [0.67, 3.33, 39.6], [1.26, 2.07, 35.91], [-0.12, 2.18, 36.03], [1.44, 2.16, 32.38], [0.87, 3.43, 32.53]], "relaxed_positions_A": [[-0.09, 2.7, 7.55], [2.1, 3.82, 8.24], [4.43, 7.13, 8.21], [2.34, 6.11, 7.27], [-6.1, 9.44, 9.71], [1.43, 6.84, 9.56], [-3.67, 10.45, 9.75], [-1.1, 6.15, 9.81], [2.49, 6.08, 11.8], [0.0, 0.01, 11.86], [-7.31, 10.37, 11.86], [-0.03, 2.58, 11.91], [-1.23, 6.02, 13.94], [-1.21, 3.46, 13.98], [-6.1, 6.92, 13.98], [-6.06, 9.56, 14.03], [0.04, 2.64, 16.06], [2.46, 3.46, 16.11], [0.0, 0.0, 16.11], [2.43, 6.02, 16.16], [-6.12, 9.48, 18.18], [-6.1, 6.92, 18.23], [-1.21, 3.46, 18.23], [-1.18, 6.1, 18.28], [2.49, 6.1, 20.3], [0.0, 0.0, 20.35], [2.46, 3.46, 20.35], [-0.02, 2.56, 20.4], [-1.23, 6.02, 22.42], [-1.21, 3.46, 22.47], [-6.1, 6.92, 22.47], [-6.06, 9.56, 22.52], [0.01, 2.64, 24.56], [2.44, 3.44, 24.61], [-9.75, 6.92, 24.6], [2.45, 6.01, 24.66], [-6.15, 9.39, 26.67], [1.33, 6.8, 26.84], [-1.27, 3.45, 26.74], [-1.15, 6.09, 26.75], [2.35, 6.19, 29.11], [4.5, 7.13, 28.3], [2.11, 3.82, 28.31], [-0.13, 2.63, 28.96], [-2.51, 9.63, 7.55], [-5.24, 3.82, 8.24], [-2.91, 7.13, 8.21], [-5.0, 6.11, 7.27], [1.24, 9.44, 9.71], [-5.91, 6.84, 9.56], [-1.24, 3.53, 9.75], [-8.44, 6.15, 9.81], [-4.85, 6.08, 11.8], [-2.43, 6.94, 11.86], [0.03, 10.37, 11.86], [-2.46, 9.5, 11.91], [-3.66, 12.94, 13.94], [-3.64, 10.39, 13.98], [1.24, 6.92, 13.98], [-3.63, 2.64, 14.03], [-2.39, 9.56, 16.06], [0.03, 10.39, 16.11], [-2.43, 6.92, 16.11], [-4.9, 6.02, 16.16], [1.22, 9.48, 18.18], [1.24, 6.92, 18.23], [-3.64, 10.39, 18.23], [-8.52, 6.1, 18.28], [-4.85, 6.1, 20.3], [-2.43, 6.92, 20.35], [0.03, 10.39, 20.35], [-2.45, 9.48, 20.4], [-3.66, 12.94, 22.42], [-3.64, 10.39, 22.47], [1.24, 6.92, 22.47], [-3.63, 2.64, 22.52], [-2.42, 9.56, 24.56], [0.01, 10.37, 24.6], [-2.42, 6.93, 24.59], [-4.9, 6.01, 24.66], [1.2, 9.39, 26.65], [-6.0, 6.8, 26.86], [-3.7, 10.38, 26.74], [-8.49, 6.1, 26.77], [-4.97, 6.16, 29.12], [-2.83, 7.12, 28.29], [-5.22, 3.8, 28.29], [-2.54, 9.54, 28.95], [-1.0, 0.98, 42.91], [2.53, 8.01, 42.91], [-0.98, 0.97, 39.38], [-1.54, 2.24, 39.38], [-0.92, 1.07, 35.98], [2.61, 8.1, 36.08], [-0.79, 1.08, 32.56], [-1.35, 2.36, 32.7], [1.71, 6.86, 42.91], [0.32, 6.98, 42.91], [1.73, 6.85, 39.38], [1.17, 8.13, 39.38], [1.79, 6.95, 36.08], [0.4, 7.06, 36.14], [1.92, 6.97, 32.72], [1.35, 8.24, 32.81], [1.46, 4.44, 42.91], [0.07, 4.55, 42.91], [1.48, 4.43, 39.38], [0.91, 5.7, 39.38], [1.54, 4.53, 35.98], [0.15, 4.64, 36.07], [1.67, 4.55, 32.57], [1.11, 5.82, 32.72], [-0.74, 3.4, 42.91], [-2.13, 3.51, 42.91], [-0.73, 3.39, 39.38], [-1.29, 4.67, 39.38], [-0.66, 3.49, 36.08], [-2.05, 3.6, 36.14], [-0.54, 3.51, 32.7], [-1.1, 4.78, 32.81], [-2.95, 2.36, 42.91], [0.57, 9.4, 42.91], [-2.93, 2.35, 39.38], [-3.49, 3.63, 39.38], [-2.87, 2.45, 36.14], [0.65, 9.49, 36.15], [-2.74, 2.47, 32.8], [-3.3, 3.74, 32.83], [-0.24, 8.25, 42.91], [-1.63, 8.36, 42.91], [-0.22, 8.24, 39.38], [-0.79, 9.51, 39.38], [-0.16, 8.34, 36.15], [-1.56, 8.45, 36.11], [-0.04, 8.35, 32.83], [-0.61, 9.63, 32.78], [-0.49, 5.83, 42.91], [-1.88, 5.94, 42.91], [-0.47, 5.82, 39.38], [-1.04, 7.09, 39.38], [-0.41, 5.91, 36.14], [-1.8, 6.03, 36.16], [-0.28, 5.93, 32.81], [-0.85, 7.2, 32.83], [-2.7, 4.79, 42.91], [-4.09, 4.9, 42.91], [-2.68, 4.78, 39.38], [-3.24, 6.05, 39.38], [-2.62, 4.88, 36.15], [-4.01, 4.99, 36.11], [-2.49, 4.89, 32.84], [-3.06, 6.17, 32.79], [-4.9, 3.75, 42.91], [-1.38, 10.78, 42.91], [-4.88, 3.74, 39.38], [-5.45, 5.01, 39.38], [-4.82, 3.84, 36.11], [-1.3, 10.88, 36.03], [-4.7, 3.85, 32.79], [-5.26, 5.13, 32.68], [-2.2, 9.63, 42.91], [-3.58, 9.75, 42.91], [-2.18, 9.62, 39.38], [-2.74, 10.9, 39.38], [-2.12, 9.73, 36.03], [-3.51, 9.84, 35.93], [-1.99, 9.74, 32.66], [-2.55, 11.01, 32.52], [-2.45, 7.21, 42.91], [-3.84, 7.32, 42.91], [-2.43, 7.2, 39.38], [-2.99, 8.47, 39.38], [-2.37, 7.3, 36.11], [-3.76, 7.41, 36.03], [-2.24, 7.32, 32.78], [-2.81, 8.59, 32.66], [-4.65, 6.17, 42.91], [-6.04, 6.28, 42.91], [-4.63, 6.16, 39.38], [-5.2, 7.44, 39.38], [-4.57, 6.26, 36.03], [-5.96, 6.37, 35.94], [-4.45, 6.28, 32.68], [-5.01, 7.55, 32.52], [-6.86, 5.13, 42.91], [-3.33, 12.17, 42.91], [-6.84, 5.12, 39.38], [-7.4, 6.4, 39.38], [-6.78, 5.22, 35.94], [-3.26, 12.26, 35.86], [-6.65, 5.24, 32.53], [-7.21, 6.51, 32.4], [-4.15, 11.02, 42.91], [-5.54, 11.13, 42.91], [-4.13, 11.01, 39.38], [-4.69, 12.28, 39.38], [-4.07, 11.11, 35.86], [-5.46, 11.22, 35.85], [-3.94, 11.13, 32.39], [-4.51, 12.4, 32.36], [-4.4, 8.6, 42.91], [-5.79, 8.71, 42.91], [-4.38, 8.59, 39.38], [-4.94, 9.86, 39.38], [-4.32, 8.69, 35.94], [-5.71, 8.8, 35.86], [-4.19, 8.7, 32.51], [-4.75, 9.97, 32.39], [-6.6, 7.56, 42.91], [-7.99, 7.67, 42.91], [-6.58, 7.55, 39.38], [-7.15, 8.82, 39.38], [-6.52, 7.65, 35.86], [-7.92, 7.76, 35.85], [-6.4, 7.66, 32.4], [-6.97, 8.94, 32.36], [-8.81, 6.52, 42.91], [4.48, 6.63, 42.91], [-8.79, 6.51, 39.38], [0.41, 0.86, 39.38], [-8.73, 6.61, 35.84], [4.56, 6.72, 35.89], [-8.6, 6.62, 32.36], [0.59, 0.98, 32.42], [3.66, 5.48, 42.91], [2.28, 5.59, 42.91], [3.68, 5.47, 39.38], [3.12, 6.74, 39.38], [3.74, 5.57, 35.89], [2.35, 5.68, 35.98], [3.86, 5.59, 32.44], [3.3, 6.86, 32.57], [-6.35, 9.98, 42.91], [2.02, 3.17, 42.91], [-6.33, 9.97, 39.38], [2.87, 4.32, 39.38], [-6.27, 10.07, 35.84], [2.1, 3.26, 35.89], [-6.15, 10.09, 32.36], [3.05, 4.44, 32.43], [1.21, 2.02, 42.91], [-0.18, 2.13, 42.91], [1.23, 2.01, 39.38], [0.66, 3.28, 39.38], [1.28, 2.11, 35.89], [-0.1, 2.22, 35.98], [1.41, 2.13, 32.42], [0.85, 3.4, 32.56]], "largest_force_eV_per_A": 0.169}, "notes_on_the_results": {"warnings": ["C has few states at its Fermi level, which its faces, strain or doping can therefore move, and it's calculated without spin–orbit coupling. On this k-mesh its slab shows a gap of 0.45 eV, within which that level is unsure, and the standard errors allow half of it."]}, "run_times": ["structure search with the learned potential PET-MAD and D3 (248 atoms): 832 s on 16 vCPUs (AMD EPYC).", "r²SCAN+rVV10 potentials and edges of a bulk crystal in our DFT code (8 atoms): 8 s on 16 vCPUs (AMD EPYC).", "HSE06 band edges of a bulk crystal in our DFT code (8 atoms): 24 s on 16 vCPUs (Intel Xeon).", "r²SCAN+rVV10 relaxation of a slab in our DFT code, 3 runs (88 to 248 atoms): 101 to 1,777 s each on 16 vCPUs (AMD EPYC, Intel Xeon).", "r²SCAN+rVV10 single point of a slab in our DFT code (248 atoms): 403 s on 60 vCPUs (AMD EPYC).", "r²SCAN+rVV10 single point of a slab in our DFT code, 2 runs (88 to 160 atoms): 150 to 381 s each on 16 vCPUs (AMD EPYC, Intel Xeon)."]}